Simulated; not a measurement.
{"formula": "AgAsP2Se6", "space_group": "R-3", "property": "Bader charges", "method": {"name": "r²SCAN+rVV10, with Bader's analysis of the density", "program": "our DFT code", "known_error": "In our tests on over 100 crystals, our DFT code's and VASP's mean charges of an element differed by 0.01 e in the median, and by about 0.3 e at most, in perchlorates, where our DFT code's match a calculation with all the electrons."}, "notes": ["A Bader charge is not an oxidation state: in a salt it's usually smaller, and in an alloy it also counts how the atoms share the space.", "Our own script averages the atoms' charges, and gives any maximum of the density on a bond between two like atoms of a non-metal or metalloid to those atoms.", "The remaining notes are on the crystal's structure and ground state.", "r²SCAN+rVV10 puts Cu's and Ag's filled d levels too high, so such a compound's gap is typically 0.6 to 1.1 eV too narrow, and can close."], "values": {"mean_charges_e": {"Ag": 0.37, "As": 0.66, "P": 0.41, "Se": -0.31}, "mean_basin_volumes_Å3": {"Ag": 19.4, "As": 17.7, "P": 15.0, "Se": 29.4}}, "structure": {"cell": {"a": 6.45, "c": 40.553}, "sites": [["Ag", "6c", 0, 0, 0.0857], ["As", "6c", 0, 0, 0.4168], ["P", "6c", 0, 0, 0.2222], ["P", "6c", 0, 0, 0.2773], ["Se", "18f", 0.0029, 0.3559, 0.1271], ["Se", "18f", -0.0009, 0.6547, 0.0409]], "relaxed_in": "r²SCAN+rVV10", "starting_structure": "a guess, made by putting other elements into another crystal's structure, and relaxing or resizing it with learned potentials"}, "ground_state": {"method": "r²SCAN+rVV10", "program": "our DFT code", "energy_above_hull_meV_per_atom": 0, "magnetic_order": "none"}, "run_times": {"this_property": ["Our DFT code, r²SCAN+rVV10 single point with Bader charges (20 atoms, 98 k-points): 21 s on 16 vCPUs (AMD EPYC)."]}}